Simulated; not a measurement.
{"material": "amorphous Ge₉Sb₈Te₇₀.₅Se₁₂.₄", "family": "chalcogenide glasses", "design": {"Ge": 9, "As": 0, "Sb": 8, "Si": 0, "Ga": 0, "chalcogens": {"Te": 85, "Se": 15}}, "nominal_atomic_percent": {"Ge": 9, "Sb": 8, "Te": 70.55, "Se": 12.45}, "method": "One small cell of this glass, which a learned potential quenched from the melt. r²SCAN-D3 in the DFT code relaxed the atoms without spin, in a cell whose volume the potential had set, and HSE06 was run on the result. A gap lies between a cell's highest filled and lowest empty levels at Γ. The gap without tail states leaves about four orbitals per hundred atoms out of each band. The formation energy is from the elements' crystals, with no correction. The quench is many orders of magnitude faster than any real melt's, and the glass has no hydrogen or pores, so a deposited film may be denser or lighter. This composition may crystallise or unmix when it is really melted. In tests r²SCAN-D3 lowered the potential's resting cells by 20 to 75 meV/atom, so the potential's structures are approximate.", "check_against_measurements": "None of these values has been checked against measurements.", "atoms_in_the_cell": {"Ge": 7, "Sb": 6, "Se": 10, "Te": 56}, "shows_crystalline_order": false, "formation_energy_ev_per_atom": 0.038, "r2scan_gap_ev": 0.676, "r2scan_gap_without_tail_states_ev": 0.947, "hse06_gap_ev": 0.994, "hse06_gap_without_tail_states_ev": 1.282, "relaxation": {"converged": true, "steps": 25, "energy_change_ev": -2.993, "largest_force_left_ev_per_angstrom": 0.043}, "structure_from_the_learned_potential": {"cubic_cell_side_angstrom": 14.037, "positions_angstrom": {"Ge": [[11.374, 8.982, 13.702], [4.309, 6.414, 1.259], [12.231, 12.396, 12.14], [2.565, 4.789, 4.254], [3.626, 13.941, 13.243], [2.131, 5.673, 7.64], [7.006, 7.833, 3.314]], "Sb": [[12.237, 13.788, 1.414], [6.03, 4.684, 9.193], [8.607, 12.49, 13.843], [7.897, 12.974, 8.203], [7.004, 1.483, 11.428], [8.62, 6.231, 11.43]], "Se": [[10.552, 13.997, 12.907], [6.447, 7.165, 5.536], [7.323, 0.653, 0.539], [4.353, 1.626, 11.762], [1.247, 7.561, 6.462], [6.346, 4.97, 11.755], [6.602, 6.019, 1.802], [3.797, 4.641, 6.314], [4.245, 7.951, 13.472], [6.883, 2.222, 8.906]], "Te": [[8.763, 9.039, 0.162], [2.035, 12.595, 2.704], [0.515, 6.819, 13.421], [10.572, 2.452, 8.22], [8.574, 10.244, 7.794], [7.176, 11.756, 4.111], [2.803, 6.165, 10.143], [3.716, 2.958, 2.755], [13.017, 10.034, 3.951], [5.084, 13.716, 1.375], [5.063, 1.117, 5.359], [3.083, 1.173, 8.854], [6.924, 12.677, 10.903], [13.569, 3.672, 1.932], [12.485, 7.195, 1.201], [1.613, 10.582, 4.597], [13.251, 4.68, 12.204], [11.136, 10.887, 10.323], [11.618, 8.249, 11.193], [13.122, 10.966, 0.114], [9.982, 3.359, 11.8], [1.139, 0.718, 13.743], [9.562, 8.432, 3.177], [10.217, 4.794, 4.725], [1.292, 3.496, 10.87], [13.959, 0.063, 3.741], [9.378, 3.967, 0.35], [11.569, 10.734, 6.246], [5.983, 9.226, 8.789], [3.207, 4.222, 0.37], [2.832, 9.832, 0.45], [3.259, 8.907, 9.893], [1.869, 0.668, 6.362], [13.478, 8.044, 8.239], [11.779, 1.586, 5.816], [5.089, 12.392, 5.95], [11.032, 2.455, 2.142], [7.767, 1.411, 4.697], [3.668, 12.485, 9.157], [10.277, 13.184, 5.474], [7.573, 4.161, 5.19], [1.2, 11.21, 8.54], [8.508, 5.967, 8.654], [9.979, 12.364, 2.375], [0.08, 14.032, 11.286], [10.441, 13.855, 9.205], [10.318, 7.396, 5.696], [13.77, 13.426, 7.65], [2.823, 7.204, 3.255], [12.141, 5.564, 8.283], [5.695, 9.994, 2.582], [7.505, 8.964, 11.592], [3.388, 11.512, 12.275], [0.275, 3.77, 7.959], [4.829, 9.086, 6.207], [0.006, 4.214, 4.607]]}}, "structure_relaxed_by_dft": {"cubic_cell_side_angstrom": 14.037, "positions_angstrom": {"Ge": [[11.49, 8.939, 13.518], [4.333, 6.464, 1.546], [12.221, 12.346, 12.087], [2.552, 4.639, 4.267], [3.475, 13.86, 13.155], [2.074, 5.587, 7.676], [7.146, 7.919, 3.204]], "Sb": [[12.159, 13.774, 1.367], [6.348, 5.0, 8.93], [8.37, 12.798, 0.082], [7.609, 13.295, 8.424], [6.945, 2.061, 11.545], [8.513, 6.541, 11.634]], "Se": [[10.486, 13.866, 12.957], [6.991, 7.535, 5.608], [7.101, 1.077, 0.619], [4.105, 1.696, 11.84], [1.074, 7.404, 6.531], [6.244, 5.207, 11.573], [6.614, 5.938, 1.968], [3.68, 4.382, 6.367], [4.541, 8.159, 13.937], [6.975, 2.493, 8.942]], "Te": [[8.993, 9.475, 0.081], [1.8, 12.485, 2.407], [0.636, 6.88, 12.857], [10.636, 2.34, 7.752], [8.435, 10.613, 7.925], [7.176, 11.353, 4.362], [2.955, 6.034, 10.112], [3.678, 2.821, 2.713], [13.492, 9.654, 4.098], [4.963, 13.847, 1.317], [4.934, 0.83, 5.056], [3.332, 1.239, 8.669], [6.835, 13.139, 11.128], [13.948, 3.809, 1.529], [12.621, 6.923, 0.703], [1.978, 10.715, 4.53], [13.577, 4.302, 12.178], [10.898, 11.066, 10.184], [11.489, 8.441, 10.944], [13.111, 10.909, 0.038], [9.861, 3.067, 11.645], [1.119, 0.694, 13.976], [9.767, 8.05, 2.929], [10.043, 4.482, 4.956], [1.418, 3.031, 10.558], [13.883, 0.009, 3.72], [9.666, 4.033, 0.134], [12.222, 10.337, 6.418], [5.84, 9.479, 8.96], [3.126, 4.423, 0.491], [2.324, 9.44, 0.174], [3.12, 8.782, 9.909], [1.861, 0.745, 6.308], [13.633, 7.844, 8.634], [11.158, 1.04, 5.275], [4.991, 12.163, 5.792], [11.379, 2.634, 1.845], [7.778, 1.262, 5.007], [3.544, 12.588, 9.368], [10.386, 12.45, 6.074], [7.3, 4.036, 5.513], [1.063, 11.441, 8.451], [8.817, 6.439, 8.845], [9.858, 12.766, 2.551], [13.916, 0.252, 11.5], [10.149, 0.215, 9.385], [10.522, 7.119, 5.464], [13.831, 13.785, 7.921], [2.93, 7.18, 3.617], [12.116, 5.458, 8.517], [5.952, 10.035, 2.22], [7.461, 9.198, 11.725], [3.026, 11.384, 12.129], [0.146, 3.729, 7.833], [4.755, 8.404, 6.501], [14.002, 4.228, 4.441]]}}, "run_times": ["a learned potential's quench at 0.5 K/ps in LAMMPS, 4 melts to a run, 4 runs (400 to 401 atoms): 3,901 to 4,018 s each on 4 vCPUs (AMD EPYC).", "a learned potential's quench of 6 small cells in LAMMPS (79 atoms): 142 s on 4 vCPUs (AMD EPYC).", "r²SCAN-D3 relaxation, 6 runs (78 to 80 atoms): 228 to 832 s each on 16 vCPUs (AMD EPYC, Intel Xeon).", "r²SCAN-D3 single point, 6 runs (78 to 80 atoms): 8 to 12 s each on 16 vCPUs (AMD EPYC).", "HSE06 single point, 6 runs (78 to 80 atoms): 27 to 66 s each on 16 vCPUs (AMD EPYC, Intel Xeon)."]}